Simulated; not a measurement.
{"series": "Adsorption of compounds of Zr on hydroxylated α-Al₂O₃(0001), with 15.3 bridging OH per nm²", "what_changes": "the ligands", "about": "These values are gathered from the members' own records, and the series may have further members that aren't given here. A pair of members is compared in the methods that have both. The methods disagree on it if two put it in opposite orders, each by more than any stated margin, and it's otherwise too close to tell if one is within that margin. Signs are counted likewise. A percentage is null where the mean size is within the margin. Agreement between methods doesn't show that they're right.", "quantities": [{"quantity": "adsorption energy, in eV", "methods_and_checks": ["Plane-wave PAW DFT, with one adsorbate in a periodic slab's cell. A learned potential proposed the poses, r²SCAN+rVV10 relaxed the best, and the other functionals took its lowest structure, which they relaxed again on metals and left as it was elsewhere, so another form may be lower in them. Each value is for the lowest structure found in which the adsorbate stays whole, counted from the clean slab and the free adsorbate, and is negative for binding. A member that reacted in every start, or in effect in its lowest structure, is missing. Reactions weren't searched for and no barrier was calculated, so a member with no remark on a lower product may be only metastable too. Members can also differ in their cell, as each one's coverage shows, and unlike surfaces in their slab's thickness and in how fully they're ended."], "members": [{"member": "ZrF4", "note": "0.7 per nm²; Zr bonded to the surface's O at 2.38 Å, hydrogen-bonded; its class is unchecked against measurements", "r²SCAN+rVV10": -2.4, "rev-vdW-DF2": -2.02, "RPBE-D3": -1.75, "HSE06-D3": -2.39, "ωB97M-V": -2.36}, {"member": "ZrCl4", "note": "0.7 per nm²; Zr bonded to the surface's O at 2.23 Å, hydrogen-bonded; its class is unchecked against measurements", "r²SCAN+rVV10": -2.69, "rev-vdW-DF2": -2.42, "RPBE-D3": -2.28, "HSE06-D3": -2.96, "ωB97M-V": -2.88}, {"member": "ZrBr4", "note": "0.7 per nm²; Zr bonded to the surface's O at 2.23 Å, hydrogen-bonded; its class is unchecked against measurements", "r²SCAN+rVV10": -2.75, "rev-vdW-DF2": -2.47, "RPBE-D3": -2.43, "HSE06-D3": -3.16, "ωB97M-V": -2.99}, {"member": "ZrI4", "note": "0.7 per nm²; Zr bonded to the surface's O at 2.24 Å, hydrogen-bonded; its class is unchecked against measurements", "r²SCAN+rVV10": -2.8, "rev-vdW-DF2": -2.55, "RPBE-D3": -2.53, "HSE06-D3": -3.44, "ωB97M-V": -3.16}, {"member": "Zr(OMe)4", "note": "0.7 per nm²; Zr bonded to the surface's O at 2.42 Å, hydrogen-bonded; counted from the monomer, though its vapour can be largely dimers; its class is unchecked against measurements", "r²SCAN+rVV10": -1.95, "rev-vdW-DF2": -1.63, "RPBE-D3": -1.52, "HSE06-D3": -1.94, "ωB97M-V": -1.86}, {"member": "ZrCp2Cl2", "note": "0.7 per nm²; hydrogen-bonded; its class is unchecked against measurements", "r²SCAN+rVV10": -1.02, "rev-vdW-DF2": -0.89, "RPBE-D3": -1.04, "HSE06-D3": -1.19, "ωB97M-V": -1.1}, {"member": "ZrCp2Me2", "note": "0.7 per nm²; no bond to the surface; its class is unchecked against measurements", "r²SCAN+rVV10": -0.88, "rev-vdW-DF2": -0.75, "RPBE-D3": -0.91, "HSE06-D3": -1.04, "ωB97M-V": -0.93}, {"member": "Zr(OEt)4", "note": "0.7 per nm²; Zr bonded to the surface's O at 2.33 Å, hydrogen-bonded; counted from the monomer, though its vapour can be largely dimers; its class is unchecked against measurements", "r²SCAN+rVV10": -1.97, "rev-vdW-DF2": -1.72, "RPBE-D3": -1.85, "HSE06-D3": -2.06, "ωB97M-V": -2.0}, {"member": "Zr(MeCp)2Me(OMe)", "note": "0.7 per nm²; hydrogen-bonded; its class is unchecked against measurements", "r²SCAN+rVV10": -1.01, "rev-vdW-DF2": -0.85, "RPBE-D3": -1.07, "HSE06-D3": -1.15, "ωB97M-V": -1.12}, {"member": "Zr(NMe2)4", "note": "0.7 per nm²; Zr bonded to the surface's O at 2.49 Å, hydrogen-bonded; its class is unchecked against measurements", "r²SCAN+rVV10": -1.51, "rev-vdW-DF2": -1.29, "RPBE-D3": -1.55, "HSE06-D3": -1.63, "ωB97M-V": -1.5}, {"member": "ZrCp(NMe2)3", "note": "0.7 per nm²; hydrogen-bonded; its class is unchecked against measurements", "r²SCAN+rVV10": -1.13, "rev-vdW-DF2": -0.96, "RPBE-D3": -1.18, "HSE06-D3": -1.27, "ωB97M-V": -1.22}, {"member": "Zr(OiPr)4", "note": "0.7 per nm²; Zr bonded to the surface's O at 2.33 Å, hydrogen-bonded; counted from the monomer, though its vapour can be largely dimers; its class is unchecked against measurements", "r²SCAN+rVV10": -2.19, "rev-vdW-DF2": -1.89, "RPBE-D3": -2.1, "HSE06-D3": -2.29, "ωB97M-V": -2.28}, {"member": "Zr(NEtMe)4", "note": "0.7 per nm²; Zr bonded to the surface's O at 2.70 Å, hydrogen-bonded; its class is unchecked against measurements", "r²SCAN+rVV10": -1.34, "rev-vdW-DF2": -1.07, "RPBE-D3": -1.32, "HSE06-D3": -1.45, "ωB97M-V": -1.41}, {"member": "Zr(OtBu)4", "note": "0.7 per nm²; Zr bonded to the surface's O at 2.18 Å, hydrogen-bonded; its class is unchecked against measurements", "r²SCAN+rVV10": -1.81, "rev-vdW-DF2": -1.47, "RPBE-D3": -1.75, "HSE06-D3": -1.92, "ωB97M-V": -2.0}, {"member": "Zr(NEt2)4", "note": "0.7 per nm²; no bond to the surface; its class is unchecked against measurements", "r²SCAN+rVV10": -1.21, "rev-vdW-DF2": -0.97, "RPBE-D3": -1.26, "HSE06-D3": -1.31, "ωB97M-V": -1.33}], "agreement": {"margin": 0.05, "all methods": {"on_each_member's_sign": {"agree": 15, "disagree": 0}, "on_each_pair's_order": {"agree": 94, "disagree": 3, "too_close_to_tell": 8}}, "rev-vdW-DF2 against r²SCAN+rVV10": {"on_each_member's_sign": {"agree": 15, "disagree": 0}, "on_each_pair's_order": {"agree": 100, "disagree": 0, "too_close_to_tell": 5}, "mean_difference": 0.247, "mean_absolute_difference_as_percent_of_the_mean_size": 13.9, "mean_absolute_difference_in_changes_between_members_as_percent_of_their_mean_size": 10.9}, "RPBE-D3 against r²SCAN+rVV10": {"on_each_member's_sign": {"agree": 15, "disagree": 0}, "on_each_pair's_order": {"agree": 97, "disagree": 3, "too_close_to_tell": 5}, "mean_difference": 0.141, "mean_absolute_difference_as_percent_of_the_mean_size": 9.8, "mean_absolute_difference_in_changes_between_members_as_percent_of_their_mean_size": 30.6}, "HSE06-D3 against r²SCAN+rVV10": {"on_each_member's_sign": {"agree": 15, "disagree": 0}, "on_each_pair's_order": {"agree": 100, "disagree": 0, "too_close_to_tell": 5}, "mean_difference": -0.169, "mean_absolute_difference_as_percent_of_the_mean_size": 9.7, "mean_absolute_difference_in_changes_between_members_as_percent_of_their_mean_size": 20.3}, "ωB97M-V against r²SCAN+rVV10": {"on_each_member's_sign": {"agree": 15, "disagree": 0}, "on_each_pair's_order": {"agree": 100, "disagree": 1, "too_close_to_tell": 4}, "mean_difference": -0.0987, "mean_absolute_difference_as_percent_of_the_mean_size": 6.6, "mean_absolute_difference_in_changes_between_members_as_percent_of_their_mean_size": 16.1}}}]}